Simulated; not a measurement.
{"formula": "Ca3AgGe3", "space_group": "C2/m", "property": "orbital make-up of the electronic states", "method": {"name": "r²SCAN, with Löwdin's projections of the states", "program": "our DFT code", "known_error": "In our tests on 61 crystals, our DFT code and VASP agreed within 0.05 eV on a centre and 1 point on a share nine times in ten, but another choice of orbitals often changes a share by 10 to 60% of itself, and typically moves a centre by 0.1 eV, or by 0.3 for an early metal's d and 0.7 for a metal's p."}, "notes": ["Our DFT code projects the states on free atoms' orbitals, made orthogonal by Löwdin's method, and our own script averages over energy, so counts and shares are approximate.", "A shell's centre is the mean energy of the middle 80% of its filled states, over all its element's atoms, and its marks are the means around their 10% and 90% points. Its count includes its share of the bonds, so a formally empty shell has one too.", "Energies are from the Fermi level, and states are counted down to −12 eV, or −17 for Ge 4s and Ge 4p. A shell may have gaps between its marks, so its centre is a mean and needn't be a level. Weight in a distant band can pull a mark far out, and the centre too.", "Densities of states are of both spins, and are converged to about 5%, except beside narrow peaks and in dips. Those at the Fermi level are averaged over about 0.1 eV, so beside a steep edge they take in its tail.", "The rest of the states lies in shells that aren't named, such as most elements' outer s, or in no orbital, as between the atoms. Most metals' empty p shells aren't projected on, so their neighbours' counts and shares take in part of that weight.", "The empty d shell of Ca is projected on for the shares, and not for the counts.", "The d shell of Ca is wide enough to take in part of the neighbours' states, so its weight at the Fermi level can be too high."], "values": {"filled_shells": {"Ag 4d": {"electrons_per_atom": 9.8, "centre_eV": -5.2, "lower_mark_eV": -5.7, "upper_mark_eV": -4.4}, "Ge 4s": {"electrons_per_atom": 1.6, "centre_eV": -8.41, "lower_mark_eV": -10.3, "upper_mark_eV": -4.2}, "Ge 4p": {"electrons_per_atom": 3.7, "centre_eV": -2.25, "lower_mark_eV": -5.6, "upper_mark_eV": -0.7}}, "states_at_the_fermi_level_per_eV_per_atom": 0.21, "mean_states_per_eV_per_atom_in_ranges_from_the_fermi_level": {"−1.5 to 0 eV": 0.48, "−0.3 to 0 eV": 0.28, "0 to 0.3 eV": 0.18, "0 to 1.5 eV": 0.36}, "shares_at_the_fermi_level_percent": {"Ge 4p": 54, "Ca 3d": 34, "Ag 4d": 4, "Ge 4s": 2, "the rest": 7}, "states_at_the_fermi_level_per_eV_per_atom_of_its_element": {"Ca 3d": 0.17, "Ag 4d": 0.057, "Ge 4s": 0.008, "Ge 4p": 0.27}}, "structure": {"cell": {"a": 10.783, "b": 4.509, "c": 14.385, "beta": 110.41}, "sites": [["Ca", "4i", 0.0421, 0, 0.3822], ["Ca", "4i", 0.1005, 0, 0.9223], ["Ca", "4i", 0.2418, 0, 0.2259], ["Ag", "4i", 0.2504, 0, 0.6074], ["Ge", "4i", 0.3787, 0, 0.4553], ["Ge", "4i", 0.3931, 0, 0.9252], ["Ge", "4i", 0.4669, 0, 0.7732]], "relaxed_in": "r²SCAN", "starting_structure": "a guess, made by putting other elements into a known structure and scaling its cell"}, "ground_state": {"method": "r²SCAN", "program": "our DFT code", "energy_above_hull_meV_per_atom": 0, "magnetic_order": "none"}, "notes_on_the_results": {"notes": ["Within 1.5 eV of the Fermi level the density of states, per eV and atom and averaged over about 0.1 eV, is highest (0.73) at −1.35 eV. Within 1.5 eV of the Fermi level it is lowest (0.16) at +0.40 eV."]}, "run_times": {"this_property": ["Our DFT code, r²SCAN single point with density of states, 2 runs (14 atoms, 9×9×9 k-mesh, 16×16×16 k-mesh for the density of states): 6.1 to 7.3 min each on 16 vCPUs (Intel Xeon).", "Of these, the runs added for the analysis of the shells (methods run: r²SCAN) used 98 vCPU-minutes.", "Of these, the runs added for the analysis of the Fermi level (methods run: r²SCAN) used 1.9 vCPU-hours.", "A calculation may also rest on runs that weren't added for it."]}}